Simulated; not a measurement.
{"subject": "a clean grain boundary", "material": "TaN (WC type)", "boundary": "(42-61) twin boundary", "method": "Plane-wave PAW DFT in our DFT code, at 0 K, without vibrations or spin–orbit coupling. The cell is a periodic bicrystal of 108 atoms, with two equivalent boundaries about 13 Å apart. r²SCAN relaxed its atoms (to 0.01 eV/Å, from a shaken start in place of the program's test for saddles) and its third vector, with the other two held at r²SCAN's bulk lattice. The boundary's energy is the bicrystal's excess over the perfect crystal, on the same k-points in the plane. The work of separation is the energy to part one boundary into two faces in the same repeat, so it has no plastic work and no larger reconstruction. The faces are as the cut leaves them, and may keep part of the boundary. r²SCAN relaxed the faces on a coarser mesh, and their energy is on the bicrystal's. The values in PBEsol and RPBE are single points on r²SCAN's structures, scaled evenly to each method's own bulk volume. The bicrystal's mesh has 72 k-points, a Gaussian smearing of 0.15 eV is extrapolated to none, and the smooth cutoff's middle is 510 eV in r²SCAN, 480 eV in PBEsol and 480 eV in RPBE. The search for lower electronic states was on for these energies.", "search": "Potentials only proposed the structures. 4,048 trials, many with annealing, varied the grains' slide and the boundary's number of atoms, in repeats of up to 2 coincidence cells, at the crystal's own composition. Most ran on the learned potential NEP89, and the learned potential PET-MAD ranked the best. The first two searches, which were independent, ended on the same energy. r²SCAN relaxed 5 candidates, and this is the lowest that ended soundly, or the simplest within 0.003 J/m² plus 0.7% of it. The cut is the weakest that the potential found among 92 flat and wavy ones, with the two weakest compared in r²SCAN.", "lab_check": "Our energies of conducting compounds' boundaries have no lab check, as we found no usable measurement.", "our_tests": "These are of samples from all our crystals. Of 62 boundaries searched again, about three times as long and from other seeds, 4 fell by 3 to 5% in energy and no other by over 1%. In 30, grains 1.7 times as thick changed the energy by 1.3% on average (at most 6.5%), and the excess volume by 0.03 Å (10% of its mean). Relaxing 13 again, with no symmetry and the program's own tolerances and test for saddles, left 12 within 0.5%, while one grain of the other transformed. On six, VASP's r²SCAN was within 3% of our DFT code's in the work of separation, and in the energy within 4%, or 0.003 J/m² for a twin of 0.02.", "doubts": ["Its work of separation is an upper bound, as a larger repeat or a further search may find a weaker cut."], "geometry": {"relation": "The upper grain is the lower one turned by 180° about the boundary's normal.", "disorientation_deg": 42, "lower_grain's_directions": {"x": "[-12-1-6]"}, "r²SCAN_lattice_constants_A": [2.937, 2.937, 2.885], "in_series": ["twins by 180° about the boundary's normal"]}, "boundary_energy_J_m2": {"r²SCAN": 2.992, "PBEsol": 3.004, "RPBE": 2.572}, "work_of_separation_J_m2": {"r²SCAN": 3.63, "PBEsol": 3.8, "RPBE": 2.93}, "agreement": "The methods agree on the sign of the boundary's energy, and span 14% of r²SCAN's value. The methods agree on the sign of the work of separation, and span 24% of r²SCAN's value.", "r²SCAN_plain_faces": {"about": "r²SCAN relaxed the perfect crystal's slab, 14 Å thick or more and in its smallest repeat, at the flat cut on this plane that the potential found weakest. Where the grains' planes differ, it's the mean of their two slabs. The work to those faces is the work of that cleaving less the boundary's energy.", "work_of_cleaving_the_perfect_crystal_J_m2": 6.66, "work_of_separation_to_those_faces_J_m2": 3.67}, "r²SCAN_form": {"about": "A bond joins unlike atoms within 2.78 Å, so any between like atoms go uncounted. An atom is disturbed if its nearest shells, of twelve or more atoms, lie, as a root mean square, over a tenth of the shortest bond from their places in either grain. A hole's radius is the distance from its middle to the nearest nucleus. Counts are for one boundary.", "excess_volume_A3_per_A2": 0.43, "repeat_in_coincidence_cells": 1, "repeat's_area_A2": 45.4, "the_boundary's_plane_is": "no mirror or glide plane", "disturbed_atoms_per_nm2": 52.8, "net_bonds_missing_per_nm2": 15.4, "bonds_cut_in_separation_per_nm2": 13.2, "shortest_distances_A": {"bicrystal": {"N–N": 2.7, "N–Ta": 1.99, "Ta–Ta": 2.65}, "bulk": {"N–N": 2.88, "N–Ta": 2.23, "Ta–Ta": 2.88}}, "roomiest_hole's_radius_A": {"bicrystal": 2.08, "bulk": 1.84}}, "r²SCAN_sites": {"about": "The 12 most disturbed of the boundary's unlike sites, and then the bulk's.", "columns": ["element", "height_over_the_boundary_A", "in_each_repeat", "bonds", "shortest_bond_A", "mean_bond_A", "voronoi_volume_A3", "bader_charge_e"], "rows": [["N", 0.12, 1, 5, 2.04, 2.24, 12.4, -1.61], ["Ta", -0.4, 1, 4, 1.99, 2.12, 12.7, 1.41], ["Ta", 0.86, 1, 4, 2.11, 2.17, 12.4, 1.27], ["N", -0.86, 1, 5, 2.08, 2.21, 11.5, -1.6], ["Ta", -0.53, 1, 5, 2.08, 2.27, 13.4, 1.65], ["N", 0.66, 1, 5, 2.11, 2.24, 12.8, -1.62], ["N", 1.3, 1, 5, 1.99, 2.11, 10.2, -1.7], ["N", -1.33, 1, 5, 2.1, 2.19, 12.4, -1.67], ["Ta", 1.08, 1, 5, 2.12, 2.19, 12.4, 1.6], ["Ta", -1.37, 1, 5, 2.04, 2.14, 10.8, 1.59], ["Ta", -1.61, 1, 5, 2.14, 2.29, 13.0, 1.25], ["N", 1.54, 1, 5, 2.15, 2.2, 12.1, -1.68], ["Ta", "bulk", null, 6, 2.23, 2.23, 10.8, 1.66], ["N", "bulk", null, 6, 2.23, 2.23, 10.8, -1.66]]}, "r²SCAN_other_forms": [{"repeat_in_coincidence_cells": 1, "boundary_energy_J_m2": 3.272, "excess_volume_A3_per_A2": 0.5}, {"repeat_in_coincidence_cells": 2, "boundary_energy_J_m2": 3.286, "excess_volume_A3_per_A2": 0.53}], "r²SCAN_structure": {"about": "The relaxed bicrystal, in Cartesian Å. One boundary lies at z = 13.23, and the other at about 0.", "cell": [[6.474, 0.0, 0.0], [-3.144, 7.019, 0.0], [0.0, 0.0, 26.46]], "atoms": ["N -0.04 0.50 0.12", "N 3.80 1.62 0.66", "Ta 1.38 6.67 0.86", "Ta 1.89 0.81 1.08", "N 1.29 2.85 1.30", "Ta -0.72 2.08 1.41", "N -1.41 4.15 1.54", "Ta 3.21 3.22 2.11", "N 2.49 5.30 2.13", "N -0.07 6.58 2.50", "Ta 0.56 4.42 2.54", "N 0.55 0.77 2.93", "Ta -2.01 5.66 2.98", "N 4.45 2.00 3.42", "Ta 1.93 6.89 3.54", "N 1.87 3.21 3.91", "Ta 2.49 1.07 3.97", "N -0.71 4.44 4.36", "Ta -0.08 2.29 4.42", "N 3.21 5.66 4.86", "Ta 3.83 3.52 4.92", "N 0.63 6.87 5.33", "Ta 1.25 4.73 5.40", "N 1.20 1.07 5.79", "Ta -1.32 5.95 5.87", "N 5.11 2.29 6.27", "Ta 5.73 0.15 6.35", "N 2.54 3.51 6.74", "Ta 3.16 1.37 6.82", "N -0.04 4.73 7.23", "Ta 0.58 2.59 7.28", "N -2.60 5.94 7.70", "Ta 4.49 3.81 7.78", "N 4.44 0.14 8.17", "Ta 1.92 5.04 8.25", "N 1.88 1.36 8.62", "Ta -0.65 6.24 8.74", "N -0.72 2.59 9.11", "Ta -0.09 0.45 9.16", "N 3.22 3.82 9.59", "Ta 3.83 1.67 9.67", "Ta 1.25 2.90 10.07", "N 0.64 5.03 10.11", "N -1.91 6.21 10.57", "Ta -1.33 4.06 10.69", "N 5.05 0.44 11.03", "Ta 2.59 5.34 11.16", "N 2.56 1.65 11.40", "Ta 0.04 6.57 11.62", "Ta 0.59 0.79 11.86", "N -0.04 2.80 11.90", "N 3.78 3.99 12.37", "Ta 4.41 2.03 12.70", "Ta 1.82 3.17 12.83", "N 3.37 6.52 13.35", "N -0.47 5.40 13.89", "Ta 1.95 0.35 14.09", "Ta 1.44 6.21 14.31", "N 2.04 4.17 14.53", "Ta 4.05 4.94 14.64", "N 4.74 2.87 14.77", "Ta 0.12 3.80 15.34", "N 0.84 1.72 15.36", "N 3.40 0.44 15.73", "Ta 2.77 2.60 15.77", "N 2.78 6.25 16.16", "Ta 5.34 1.36 16.21", "N -1.12 5.02 16.65", "Ta 1.40 0.13 16.77", "N 1.46 3.81 17.14", "Ta 0.84 5.95 17.20", "N 4.04 2.58 17.59", "Ta 3.41 4.72 17.65", "N 0.12 1.36 18.09", "Ta -0.50 3.50 18.15", "N 2.70 0.15 18.56", "Ta 2.08 2.29 18.63", "N 2.13 5.95 19.02", "Ta 4.65 1.07 19.10", "N -1.78 4.73 19.50", "Ta -2.40 6.87 19.58", "N 0.79 3.51 19.97", "Ta 0.17 5.65 20.05", "N 3.37 2.29 20.46", "Ta 2.75 4.42 20.51", "N 5.93 1.07 20.93", "Ta -1.16 3.21 21.01", "N -1.11 6.88 21.40", "Ta 1.41 1.98 21.48", "N 1.45 5.66 21.85", "Ta 3.98 0.78 21.97", "N 4.05 4.43 22.34", "Ta 3.42 6.57 22.39", "N 0.11 3.20 22.82", "Ta -0.50 5.35 22.90", "Ta 2.08 4.12 23.30", "N 2.69 1.99 23.34", "N 5.24 0.81 23.80", "Ta 4.66 2.96 23.92", "N -1.72 6.58 24.26", "Ta 0.74 1.68 24.39", "N 0.77 5.36 24.63", "Ta 3.29 0.45 24.85", "Ta 2.74 6.23 25.09", "N 3.37 4.22 25.13", "N -0.45 3.03 25.60", "Ta -1.08 4.99 25.93", "Ta 1.51 3.85 26.06"]}, "notes_on_the_results": {"doubts": ["In r²SCAN, PBEsol and RPBE the cleaved cell is spin-polarised."]}, "run_times": ["search for the boundary's low forms, on the learned potential NEP89 (in LAMMPS) and the learned potential PET-MAD, 4 runs: 1,090 to 1,507 s each on 16 vCPUs (AMD EPYC, Intel Xeon).", "r²SCAN relaxation of the bulk, in our DFT code (2 atoms): 33 s on 16 vCPUs (AMD EPYC).", "r²SCAN relaxation of one form of the boundary, with single points of it and of the perfect crystal, in our DFT code, 4 runs (108 to 112 atoms): 1,896 to 3,536 s each on 16 vCPUs (AMD EPYC, Intel Xeon).", "r²SCAN relaxation of one form of the boundary, with single points of it and of the perfect crystal, in our DFT code (212 atoms): 2,882 s on 32 vCPUs (AMD EPYC 9755).", "r²SCAN single points of the bicrystal and the perfect crystal, in our DFT code (108 atoms): 3,221 s on 32 vCPUs (Intel Xeon).", "search for the weakest cut, on the learned potential PET-MAD (108 atoms): 112 s on 16 vCPUs (AMD EPYC).", "r²SCAN relaxation and single point of the cleaved cell, in our DFT code, 2 runs (108 atoms): 9,256 to 20,581 s each on 32 vCPUs (Intel Xeon).", "PBEsol relaxation of the bulk, in our DFT code (2 atoms): 27 s on 16 vCPUs (AMD EPYC).", "PBEsol single points of the bicrystal and the perfect crystal, in our DFT code (108 atoms): 53 s on one H100.", "PBEsol single point of the cleaved cell, in our DFT code (108 atoms): 89 s on one H100.", "RPBE relaxation of the bulk, in our DFT code (2 atoms): 26 s on 16 vCPUs (AMD EPYC).", "RPBE single points of the bicrystal and the perfect crystal, in our DFT code (108 atoms): 49 s on one H100.", "RPBE single point of the cleaved cell, in our DFT code (108 atoms): 86 s on one H100.", "r²SCAN single points of the bicrystal and the perfect crystal, in our DFT code, 2 runs (112 to 212 atoms): 92 to 341 s each on one H100.", "search for the perfect crystal's weakest flat cut, on the learned potential PET-MAD (60 atoms): 35 s on 8 vCPUs (AMD EPYC).", "r²SCAN relaxation and single point of the cleaved cell, in our DFT code (60 atoms): 229 s on one H100."]}